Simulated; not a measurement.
{"material": "F-43m AlSb(111)B on P6₃/mmc WS₂(0001)", "family": "junctions of semiconductors and insulators", "design": {"substrate": "WS2", "film": "AlSb", "fit": 1}, "method": "One abrupt interface between two stoichiometric slabs in vacuum, at 0 K, with the film strained to the substrate. Indices are on the axes of each space group's standard setting. Each crystal was relaxed beforehand in r²SCAN+rVV10 in VASP. The learned potential PET-MAD ranked its faces and endings, and with D3 chose the arrangement, and but for magnetic metals and some other magnets set the film's thinning and inner displacements and each slab's far face, which DFT holds as they are. r²SCAN+rVV10 in our DFT code (PAW, 480 eV, dipole correction) relaxed up to 6 Å on each side of the interface, and the same atoms of each slab alone, for up to three pairs of endings. The values are those of the pair with the highest work of separation less the cost of its two cuts, which is the potential's less what the bare slabs gain in DFT. Band edges are those of the unstrained bulk crystals in HSE06, plus any spin–orbit shift from r²SCAN in VASP, lined up by the atoms' potentials in each slab's middle, and followed to the interface along any field there.", "check_against_measurements": {"summary": "The valence offsets were compared with published measurements on 103 pairs, whatever face was measured, and the conduction offsets on 40, many of them derived from measured gaps. They were 0.91 and 0.93 eV off (root mean square). Half of the valence offsets were within 0.38 eV, but 19 missed by over 1 eV, and the worst by 3.9 eV. Sorted afterwards, those with a face that is said to be made neutral by a partly filled plane, or with a warning of a field, did no better than predicting no change, and those with a gap of over 6 eV were about 1.2 eV off. The work and the dipole are unchecked. About a fifth of the library was added after this comparison: most of its magnets, ordered alloys and semimetals, every crystal of over 24 atoms, and those with Pr, Nd or a noble gas.", "properties": {"valence offset": {"bar": "missed, with a mean error in a change of 0.92 eV, against a bar of 0.35 and 1.76 for predicting no change", "least_change_taken_as_resolved": "0.95 eV"}, "conduction offset": {"bar": "missed, with a mean error in a change of 0.70 eV, against a bar of 0.35 and 1.42 for predicting no change", "least_change_taken_as_resolved": "0.95 eV"}}}, "known_limit": "Our DFT code often warns that a k-mesh, which is shifted off Γ, lacks the crystal's symmetry. For 107 bulk crystals with that warning, the HSE06 gaps were within 0.1 eV of VASP's. Its effect on the slabs is untested.", "warnings": ["Nothing tests how far the two crystals would react in time, or whether this interface could be grown. Other faces, endings or oxygen contents can give very different values."], "caution": "Some of these results are doubtful; see the notes after them.", "substrate": {"formula": "WS2", "space_group": "P6_3/mmc", "lattice_lengths_A": [3.167, 3.167, 12.419], "face": "(0001)", "cells_in_the_ending": 1, "outer_planes_before_relaxing": "S, W at 1.6 Å", "on_the_relaxed_bare_face": "each element's outermost atom lies at a depth of 0.0 Å for S and 1.6 Å for W", "hse06_gap_eV": 1.5, "r2scan_rvv10_gap_without_spin_orbit_coupling_eV": 1.11, "spin_orbit_coupling_included": true, "bare_ionisation_energy_eV": 5.46, "bare_electron_affinity_eV": 3.95}, "film": {"formula": "AlSb", "space_group": "F-43m", "lattice_lengths_A": [6.165, 6.165, 6.165], "face": "(111)B", "cells_in_the_ending": 4, "outer_planes_before_relaxing": "Al, Sb₄ at 2.7 Å", "on_the_relaxed_bare_face": "each element's outermost atom lies at a depth of 0.0 Å for Al and 0.8 Å for Sb", "note": "The lattice lengths are the unstrained crystal's, and the bare levels the strained film's.", "hse06_gap_eV": 1.55, "r2scan_rvv10_gap_without_spin_orbit_coupling_eV": 1.45, "spin_orbit_coupling_included": true, "bare_ionisation_energy_eV": 4.59, "bare_electron_affinity_eV": 3.04}, "fit": "4 cells of AlSb(111)B on 7 of WS₂(0001), with [10-1] along [5-4-10], in 60.8 Å² and 140 atoms; the film is strained by −3.9% and −3.9% in the plane and +2.2% along its normal", "values": {"valence_offset_eV": 1.07, "conduction_offset_eV": 1.12, "work_of_separation_J_per_m2": 0.45, "shortest_distance_across_A": 2.4, "interface_dipole_eV": 0.21, "alignment": "staggered (type II), with the lower conduction edge in WS₂ and the higher valence edge in AlSb"}, "standard_errors": {}, "definitions": {"valence_offset_eV": "The film's valence edge less the substrate's.", "conduction_offset_eV": "The film's conduction edge less the substrate's.", "work_of_separation_J_per_m2": "The energy to part the interface into two relaxed slabs, with the film still strained.", "shortest_distance_across_A": "The shortest distance between an atom of the substrate and one of the film.", "interface_dipole_eV": "How far joining raises the film's levels against the substrate's, from where a common vacuum level puts them."}, "search": ["the learned potential PET-MAD, with D3's dispersion, relaxed 32 placings of 2 pairs of endings, and has a work of separation of 0.59 J/m² for this one", "WS₂ ends, before relaxing and in one cell of its face, in S, W at 1.6 Å", "AlSb(111)B is made neutral by a partly filled outer plane, and ends, before relaxing and in 4 cells of its face, in Al, Sb₄ at 2.7 Å"], "other_endings": ["in the same DFT with AlSb ending in Sb₃, Al₄ at 0.9 Å, which ranks 0.31 J/m² behind: valence offset +0.09 eV, conduction offset +0.14 eV, dipole +0.14 eV and work of separation 0.25 J/m², with a bare ionisation energy of 5.51 eV for AlSb and Sb–S nearest across (its joined cell's furthest atom, of Al, moved 0.62 Å; less sure, for states deep in a bare slab's gap)"], "bonding": "shortest distance across 2.40 Å (Al–S, the film's atom first); contacts within 1.17 times their covalent radii and 0.7 Å of both atoms' shortest: Al–S 1.6 per nm² at 2.40 Å", "structure": {"cell_A": [[-1.584, 8.229, 0.0], [-6.335, -5.486, 0.0], [0.0, 0.0, 60.48]], "symbols": "S W S S W S S W S S W S S W S S W S S W S S W S S W S S W S S W S S W S S W S S W S S W S S W S S W S S W S S W S S W S S W S S W S S W S S W S S W S S W S S W S S W S Al Al Al Sb Sb Sb Sb Al Al Al Al Sb Sb Sb Sb Al Al Al Al Sb Sb Sb Sb Al Al Al Al Sb Sb Sb Sb Al Al Al Al Sb Sb Sb Sb Al Al Al Al Sb Sb Sb Sb Al Al Al Al Sb Sb Sb Sb Al", "substrate_atoms": 84, "positions_from_the_learned_potential_A": [[-3.17, -1.83, 6.61], [-4.75, -0.92, 8.17], [-3.17, -1.83, 9.74], [-4.75, -0.91, 12.79], [-3.17, -1.83, 14.35], [-4.75, -0.91, 15.91], [-3.17, -1.83, 19.0], [-4.75, -0.91, 20.56], [-3.17, -1.83, 22.12], [-4.74, -0.92, 25.19], [-3.14, -1.85, 26.74], [-4.74, -0.92, 28.28], [-4.75, 0.91, 6.61], [-6.34, 1.83, 8.17], [-4.75, 0.91, 9.74], [-6.33, 1.83, 12.79], [-4.75, 0.91, 14.35], [-6.33, 1.83, 15.91], [-4.75, 0.91, 19.0], [-6.33, 1.83, 20.56], [-4.75, 0.91, 22.12], [-6.32, 1.83, 25.17], [-4.74, 0.93, 26.74], [-6.33, 1.84, 28.3], [-1.58, 0.91, 6.61], [-3.17, 1.83, 8.17], [-1.58, 0.91, 9.74], [-3.17, 1.83, 12.79], [-1.58, 0.91, 14.35], [-3.17, 1.83, 15.91], [-1.58, 0.91, 19.0], [-3.17, 1.83, 20.56], [-1.58, 0.91, 22.12], [-3.16, 1.83, 25.17], [-1.58, 0.9, 26.74], [-3.16, 1.82, 28.31], [-3.17, 3.66, 6.61], [-4.75, 4.57, 8.17], [-3.17, 3.66, 9.74], [-4.75, 4.57, 12.79], [-3.17, 3.66, 14.35], [-4.75, 4.57, 15.91], [-3.17, 3.66, 19.0], [-4.75, 4.57, 20.56], [-3.17, 3.66, 22.12], [-4.74, 4.57, 25.17], [-3.16, 3.65, 26.75], [-4.74, 4.57, 28.31], [-6.33, 3.66, 6.61], [-6.34, -3.66, 8.17], [-6.33, 3.66, 9.74], [-6.33, -3.66, 12.79], [-6.33, 3.66, 14.35], [-6.33, -3.66, 15.91], [-6.33, 3.66, 19.0], [-6.33, -3.66, 20.56], [-6.33, 3.66, 22.12], [-6.33, -3.66, 25.17], [-6.33, 3.66, 26.74], [-6.34, -3.67, 28.3], [-6.33, -1.83, 6.61], [-1.58, 4.57, 8.17], [-6.33, -1.83, 9.74], [-1.58, 4.57, 12.79], [-6.33, -1.83, 14.35], [-1.58, 4.57, 15.91], [-6.33, -1.83, 19.0], [-1.58, 4.57, 20.56], [-6.33, -1.83, 22.12], [-1.58, 4.56, 25.17], [-6.34, -1.84, 26.74], [-1.58, 4.57, 28.31], [-1.58, 6.4, 6.61], [-1.58, -0.92, 8.17], [-1.58, 6.4, 9.74], [-1.58, -0.91, 12.79], [-1.58, 6.4, 14.35], [-1.58, -0.91, 15.91], [-1.58, 6.4, 19.0], [-1.58, -0.91, 20.56], [-1.58, 6.4, 22.12], [-1.57, -0.93, 25.17], [-1.57, 6.39, 26.74], [-1.56, -0.93, 28.3], [-2.22, 5.79, 53.8], [-4.92, -0.97, 53.81], [-1.49, 2.0, 53.82], [-2.36, -0.47, 53.71], [-6.18, 1.26, 53.87], [-3.51, 3.58, 53.87], [-5.27, -3.5, 53.86], [-2.36, -0.46, 51.02], [-6.32, 0.92, 51.19], [-3.16, 3.65, 51.19], [-5.52, -3.21, 51.19], [-3.96, 1.39, 50.13], [-7.88, 2.75, 50.13], [-4.74, 5.46, 50.13], [-7.11, -1.37, 50.18], [-3.94, 1.36, 47.5], [-7.9, 2.73, 47.5], [-4.73, 5.48, 47.5], [-7.11, -1.38, 47.5], [-5.52, 3.19, 46.52], [-1.56, 1.82, 46.52], [-4.73, -0.93, 46.52], [-2.36, 5.93, 46.52], [-5.52, 3.19, 43.86], [-1.56, 1.82, 43.86], [-4.73, -0.93, 43.86], [-2.36, 5.93, 43.86], [-5.52, -3.21, 42.88], [-3.15, 3.65, 42.88], [-6.31, 0.9, 42.88], [-2.36, -0.47, 42.88], [-5.52, -3.21, 40.22], [-3.15, 3.65, 40.22], [-6.31, 0.9, 40.22], [-2.36, -0.47, 40.22], [-7.11, -1.38, 39.24], [-4.73, 5.47, 39.24], [-7.9, 2.73, 39.24], [-3.94, 1.36, 39.24], [-7.11, -1.38, 36.58], [-4.73, 5.48, 36.58], [-7.9, 2.73, 36.58], [-3.94, 1.36, 36.58], [-2.36, 5.93, 35.54], [-4.73, -0.92, 35.85], [-1.56, 1.82, 35.54], [-5.52, 3.19, 35.54], [-2.42, 5.8, 32.8], [-4.74, -0.91, 33.31], [-1.65, 1.95, 32.8], [-5.38, 3.21, 32.8], [-2.45, -0.46, 31.99], [-6.27, 0.84, 31.98], [-3.15, 3.65, 31.54], [-5.48, -3.12, 31.98], [-4.72, -0.91, 30.62]], "relaxed_positions_A": [[-3.17, -1.83, 6.61], [-4.75, -0.92, 8.17], [-3.17, -1.83, 9.74], [-4.75, -0.91, 12.79], [-3.17, -1.83, 14.35], [-4.75, -0.91, 15.91], [-3.17, -1.83, 19.0], [-4.75, -0.91, 20.56], [-3.17, -1.83, 22.12], [-4.74, -0.92, 25.23], [-3.14, -1.85, 26.77], [-4.74, -0.92, 28.31], [-4.75, 0.91, 6.61], [-6.34, 1.83, 8.17], [-4.75, 0.91, 9.74], [-6.33, 1.83, 12.79], [-4.75, 0.91, 14.35], [-6.33, 1.83, 15.91], [-4.75, 0.91, 19.0], [-6.33, 1.83, 20.56], [-4.75, 0.91, 22.12], [-6.32, 1.83, 25.2], [-4.74, 0.93, 26.77], [-6.33, 1.84, 28.33], [-1.58, 0.91, 6.61], [-3.17, 1.83, 8.17], [-1.58, 0.91, 9.74], [-3.17, 1.83, 12.79], [-1.58, 0.91, 14.35], [-3.17, 1.83, 15.91], [-1.58, 0.91, 19.0], [-3.17, 1.83, 20.56], [-1.58, 0.91, 22.12], [-3.16, 1.83, 25.2], [-1.58, 0.9, 26.76], [-3.16, 1.82, 28.34], [-3.17, 3.66, 6.61], [-4.75, 4.57, 8.17], [-3.17, 3.66, 9.74], [-4.75, 4.57, 12.79], [-3.17, 3.66, 14.35], [-4.75, 4.57, 15.91], [-3.17, 3.66, 19.0], [-4.75, 4.57, 20.56], [-3.17, 3.66, 22.12], [-4.74, 4.57, 25.2], [-3.16, 3.65, 26.78], [-4.75, 4.56, 28.34], [-6.33, 3.66, 6.61], [-6.34, -3.66, 8.17], [-6.33, 3.66, 9.74], [-6.33, -3.66, 12.79], [-6.33, 3.66, 14.35], [-6.33, -3.66, 15.91], [-6.33, 3.66, 19.0], [-6.33, -3.66, 20.56], [-6.33, 3.66, 22.12], [-6.33, -3.66, 25.2], [-6.33, 3.66, 26.76], [-6.34, -3.68, 28.33], [-6.33, -1.83, 6.61], [-1.58, 4.57, 8.17], [-6.33, -1.83, 9.74], [-1.58, 4.57, 12.79], [-6.33, -1.83, 14.35], [-1.58, 4.57, 15.91], [-6.33, -1.83, 19.0], [-1.58, 4.57, 20.56], [-6.33, -1.83, 22.12], [-1.58, 4.56, 25.2], [-6.35, -1.85, 26.77], [-1.58, 4.57, 28.34], [-1.58, 6.4, 6.61], [-1.58, -0.92, 8.17], [-1.58, 6.4, 9.74], [-1.58, -0.91, 12.79], [-1.58, 6.4, 14.35], [-1.58, -0.91, 15.91], [-1.58, 6.4, 19.0], [-1.58, -0.91, 20.56], [-1.58, 6.4, 22.12], [-1.57, -0.92, 25.2], [-1.57, 6.39, 26.76], [-1.56, -0.92, 28.33], [-2.22, 5.8, 53.83], [-4.92, -0.96, 53.83], [-1.49, 2.01, 53.84], [-2.36, -0.46, 53.74], [-6.18, 1.27, 53.89], [-3.51, 3.59, 53.89], [-5.27, -3.49, 53.89], [-2.36, -0.44, 51.04], [-6.32, 0.93, 51.22], [-3.16, 3.67, 51.21], [-5.52, -3.2, 51.21], [-3.96, 1.4, 50.16], [-7.88, 2.76, 50.16], [-4.74, 5.47, 50.16], [-7.11, -1.36, 50.21], [-3.94, 1.37, 47.52], [-7.9, 2.74, 47.52], [-4.73, 5.49, 47.52], [-7.11, -1.37, 47.52], [-5.52, 3.2, 46.55], [-1.56, 1.83, 46.55], [-4.73, -0.91, 46.55], [-2.36, 5.94, 46.55], [-5.52, 3.2, 43.89], [-1.56, 1.83, 43.89], [-4.73, -0.91, 43.89], [-2.36, 5.94, 43.89], [-5.52, -3.2, 42.91], [-3.15, 3.66, 42.91], [-6.32, 0.91, 42.91], [-2.36, -0.46, 42.91], [-5.52, -3.2, 40.25], [-3.15, 3.66, 40.25], [-6.32, 0.91, 40.25], [-2.36, -0.46, 40.25], [-7.11, -1.37, 39.27], [-4.73, 5.49, 39.27], [-7.9, 2.74, 39.27], [-3.94, 1.37, 39.27], [-7.11, -1.37, 36.61], [-4.73, 5.49, 36.61], [-7.9, 2.74, 36.61], [-3.94, 1.37, 36.61], [-2.36, 5.94, 35.55], [-4.73, -0.91, 35.87], [-1.56, 1.83, 35.56], [-5.53, 3.2, 35.56], [-2.43, 5.76, 32.84], [-4.73, -0.9, 33.34], [-1.67, 1.95, 32.84], [-5.36, 3.21, 32.85], [-2.43, -0.47, 31.99], [-6.29, 0.85, 31.98], [-3.16, 3.64, 31.54], [-5.49, -3.13, 32.03], [-4.74, -0.93, 30.71]], "largest_force_eV_per_A": 0.013}, "notes_on_the_results": {"warnings": ["Alone, the slab of AlSb has states deep in its gap, as a face that isn't fully reconstructed does. Its bare levels, the dipole and the work may therefore be far from a real surface's, and so may the line-up where the crystals hardly bond.", "The joined cell has rearranged, moving an atom of Al in AlSb by 2.8 Å, and another search could end elsewhere.", "Alone, the slab of AlSb has rearranged, moving an atom of Al by 2.9 Å. Its bare levels are that slab's, and the work is measured against it."]}, "run_times": ["structure search with the learned potential PET-MAD and D3 (140 atoms): 254 s on 16 vCPUs (Intel Xeon).", "r²SCAN+rVV10 potentials and edges of a bulk crystal in our DFT code, 2 runs (2 to 6 atoms): 7 to 8 s each on 16 vCPUs (AMD EPYC).", "HSE06 band edges of a bulk crystal in our DFT code, 2 runs (2 to 6 atoms): 10 to 15 s each on 16 vCPUs (AMD EPYC).", "r²SCAN+rVV10 relaxation of a slab in our DFT code, 5 runs (56 to 140 atoms): 37 to 186 s each on 16 vCPUs (AMD EPYC).", "r²SCAN+rVV10 single point of a slab in our DFT code, 5 runs (56 to 140 atoms): 50 to 257 s each on 16 vCPUs (AMD EPYC)."]}